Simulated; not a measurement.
{"series": "Local modes of C on a site of O paired with another defect, in Hf₀.₅Zr₀.₅O₂ in hafnia's polar orthorhombic form, with Hf and Zr in alternate (001) planes", "what_changes": "the partner, with the pair's charge", "about": "These values are gathered from the members' own records, and the series may have further members that aren't given here. A pair of members is compared in the methods that have both. The methods disagree on it if two put it in opposite orders, each by more than any stated margin, and it's otherwise too close to tell if one is within that margin. Signs are counted likewise. A percentage is null where the mean size is within the margin. Agreement between methods doesn't show that they're right.", "quantities": [{"quantity": "the harmonic wavenumber of the highest local vibrational mode of the defect's light atoms and their neighbours, in cm⁻¹", "methods_and_checks": ["Plane-wave PAW DFT in VASP, by finite displacements, in cells of 64 to 224 sites. Each method relaxes the defect itself, on one fixed lattice. A mode counts as local only outside the host's phonon bands, so a defect with none may still vibrate faster than one whose mode lies in a gap between them. Another method's value is for the mode that is highest in r²SCAN, though it may not be that method's own highest. It's r²SCAN's value times their ratio, which may be from a smaller cell or fewer k-points. A small v is a vacancy. For modes of heavier atoms, r²SCAN passed a check against 45 measured lines in semiconductors, with none in an oxide. It found no mode for one. Its harmonic values of the rest were 2.0% off on average and 9% at worst, and its changes between defects in one host were 8% off, with the right sign in 269 of the 270 that were over 3%. HSE06 was about 2% off, and PBEsol and RPBE 3 to 4% too low."], "members": [{"member": "C_O–v_O(+2)", "note": "In r²SCAN it lies 6% above the host's phonon bands, but so near them that the longest longitudinal optical waves, which the cell lacks, may reach it. The light atom with the largest share is C (80%), which is nearest to O at 1.57 Å and Zr at 2.17 Å.", "r²SCAN": 831.0, "HSE06": 849.0, "PBEsol": 826.0, "RPBE": 826.0}, {"member": "C_O–v_O(+3)", "note": "In r²SCAN it lies 30% above the host's phonon bands. The light atom with the largest share is C (63%), which is nearest to O at 1.41 Å and Hf at 2.20 Å.", "r²SCAN": 1018.0, "HSE06": 1066.0, "PBEsol": 1043.0, "RPBE": 1007.0}, {"member": "C_O–C_O(+2)", "note": "In r²SCAN it lies 142% above the host's phonon bands. The light atom with the largest share is C (50%), which is nearest to C at 1.25 Å and Hf at 2.31 Å.", "r²SCAN": 1897.0, "HSE06": 1948.0, "PBEsol": 1843.0, "RPBE": 1848.0}, {"member": "C_O–C_O(+4)", "note": "In r²SCAN it lies 91% above the host's phonon bands. The light atom with the largest share is C (58%), which is nearest to C at 1.34 Å and O at 1.36 Å. Its form may be metastable in r²SCAN.", "r²SCAN": 1498.0, "HSE06": 1529.0, "PBEsol": 1470.0, "RPBE": 1473.0}, {"member": "C_O–C_O(-2)", "note": "In r²SCAN it lies 28% above the host's phonon bands. The light atom with the largest share is C (52%), which is nearest to C at 1.51 Å and Zr at 2.15 Å.", "r²SCAN": 1001.0, "HSE06": 1026.0, "PBEsol": 1029.0, "RPBE": 1009.0}, {"member": "C_O–C_O(0)", "note": "In r²SCAN it lies 79% above the host's phonon bands. The light atom with the largest share is C (51%), which is nearest to C at 1.36 Å and Zr at 2.18 Å.", "r²SCAN": 1402.0, "HSE06": 1437.0, "PBEsol": 1387.0, "RPBE": 1378.0}, {"member": "C_O–N_O(+1)", "note": "In r²SCAN it lies 76% above the host's phonon bands. The light atom with the largest share is C (54%), which is nearest to N at 1.31 Å and Zr at 2.20 Å.", "r²SCAN": 1383.0, "HSE06": 1443.0, "PBEsol": 1372.0, "RPBE": 1350.0}, {"member": "C_O–N_O(+3)", "note": "In r²SCAN it lies 81% above the host's phonon bands. The light atom with the largest share is C (55%), which is nearest to N at 1.30 Å and O at 1.37 Å. Its form may be metastable in r²SCAN.", "r²SCAN": 1418.0, "HSE06": 1457.0, "PBEsol": 1387.0, "RPBE": 1389.0}, {"member": "C_O–N_O(-1)", "note": "In r²SCAN it lies 8% above the host's phonon bands. The light atom with the largest share is C (56%), which is nearest to N at 1.51 Å and Zr at 2.21 Å.", "r²SCAN": 844.0, "HSE06": 874.0, "PBEsol": 875.0, "RPBE": 843.0}, {"member": "C_O–Mg_Hf(+2)", "note": "In r²SCAN it lies 68% above the host's phonon bands. The light atom with the largest share is C (61%), which is nearest to O at 1.30 Å and O at 1.32 Å.", "r²SCAN": 1317.0, "HSE06": 1384.0, "PBEsol": 1293.0, "RPBE": 1279.0}, {"member": "C_O–Mg_Hf(-1)", "note": "In r²SCAN it lies 28% above the host's phonon bands. The light atom with the largest share is C (63%), which is nearest to O at 1.41 Å and Hf at 2.20 Å.", "r²SCAN": 1000.0, "HSE06": 1056.0, "PBEsol": 1049.0, "RPBE": 993.0}, {"member": "C_O–Mg_Hf(-2)", "note": "In r²SCAN it lies 6% above the host's phonon bands. The light atom with the largest share is C (68%), which is nearest to O at 1.52 Å and Zr at 2.13 Å.", "r²SCAN": 834.0, "HSE06": 900.0, "PBEsol": 868.0, "RPBE": 827.0}, {"member": "Al_Hf–C_O(+3)", "note": "In r²SCAN it lies 76% above the host's phonon bands. The light atom with the largest share is C (61%), which is nearest to O at 1.29 Å and O at 1.30 Å.", "r²SCAN": 1376.0, "HSE06": 1428.0, "PBEsol": 1348.0, "RPBE": 1346.0}, {"member": "Al_Hf–C_O(0)", "note": "In r²SCAN it lies 10% above the host's phonon bands. The light atom with the largest share is C (59%), which is nearest to O at 1.49 Å and Al at 1.93 Å.", "r²SCAN": 860.0, "HSE06": 878.0, "PBEsol": 848.0}, {"member": "Al_Zr–C_O(+3)", "note": "In r²SCAN it lies 73% above the host's phonon bands. The light atom with the largest share is C (61%), which is nearest to O at 1.29 Å and O at 1.31 Å.", "r²SCAN": 1360.0, "HSE06": 1415.0, "PBEsol": 1334.0, "RPBE": 1334.0}, {"member": "C_O–Si_Hf(+2)", "note": "In r²SCAN it lies 27% above the host's phonon bands. The light atom with the largest share is C (70%), which is nearest to O at 1.44 Å and O at 1.50 Å.", "r²SCAN": 997.0, "HSE06": 1025.0, "PBEsol": 992.0, "RPBE": 985.0}, {"member": "C_O–Si_Hf(+4)", "note": "In r²SCAN it lies 82% above the host's phonon bands. The light atom with the largest share is C (63%), which is nearest to O at 1.28 Å and O at 1.28 Å.", "r²SCAN": 1428.0, "HSE06": 1481.0, "PBEsol": 1409.0, "RPBE": 1405.0}, {"member": "C_O–Si_Hf(-2)", "note": "In r²SCAN it lies 15% above the host's phonon bands. The light atom with the largest share is C (66%), which is nearest to Si at 1.82 Å and Zr at 2.16 Å. Its form may be metastable in r²SCAN.", "r²SCAN": 903.0, "HSE06": 908.0, "PBEsol": 878.0, "RPBE": 891.0}, {"member": "C_O–Sc_Hf(+1)", "note": "In r²SCAN it lies 24% above the host's phonon bands. The light atom with the largest share is C (60%), which is nearest to O at 1.43 Å and O at 1.56 Å. Its form may be metastable in r²SCAN. Its spin is undecided.", "r²SCAN": 971.0, "HSE06": 1003.0, "PBEsol": 977.0, "RPBE": 966.0}, {"member": "C_O–Sc_Hf(+2)", "note": "In r²SCAN it lies 45% above the host's phonon bands. The light atom with the largest share is C (65%), which is nearest to O at 1.36 Å and O at 1.42 Å.", "r²SCAN": 1133.0, "HSE06": 1180.0, "PBEsol": 1136.0, "RPBE": 1119.0}, {"member": "C_O–Sc_Hf(-1)", "note": "In r²SCAN it lies 3% above the host's phonon bands, but so near them that the longest longitudinal optical waves, which the cell lacks, may reach it. The light atom with the largest share is C (65%), which is nearest to O at 1.52 Å and Zr at 2.17 Å.", "r²SCAN": 811.0, "HSE06": 879.0, "PBEsol": 856.0, "RPBE": 807.0}, {"member": "C_O–Ti_Hf(+2)", "note": "In r²SCAN it lies 22% above the host's phonon bands. The light atom with the largest share is C (72%), which is nearest to O at 1.46 Å and O at 1.47 Å.", "r²SCAN": 953.0, "HSE06": 998.0, "PBEsol": 954.0, "RPBE": 939.0}, {"member": "C_O–Ti_Hf(-2)", "note": "In r²SCAN it lies 12% above the host's phonon bands. The light atom with the largest share is C (79%), which is nearest to Ti at 1.88 Å and Zr at 2.16 Å.", "r²SCAN": 874.0, "HSE06": 898.0, "PBEsol": 845.0, "RPBE": 859.0}, {"member": "C_O–Ga_Hf(+1)", "note": "In r²SCAN it lies 20% above the host's phonon bands. The light atom with the largest share is C (69%), which is nearest to O at 1.45 Å and O at 1.50 Å.", "r²SCAN": 939.0, "HSE06": 978.0, "PBEsol": 940.0, "RPBE": 925.0}, {"member": "C_O–Ga_Hf(+3)", "note": "In r²SCAN it lies 45% above the host's phonon bands. The light atom with the largest share is C (76%), which is nearest to O at 1.40 Å and O at 1.43 Å. Its form may be metastable in r²SCAN.", "r²SCAN": 1135.0, "HSE06": 1166.0, "PBEsol": 1099.0, "RPBE": 1108.0}, {"member": "C_O–Sr_Hf(+4)", "note": "In r²SCAN it lies 97% above the host's phonon bands. The light atom with the largest share is C (73%), which is nearest to O at 1.27 Å and O at 1.28 Å. Its structure changed much as it was relaxed.", "r²SCAN": 1544.0, "HSE06": 1587.0, "PBEsol": 1521.0, "RPBE": 1511.0}, {"member": "C_O–Sr_Hf(-1)", "note": "In r²SCAN it lies 12% above the host's phonon bands. The light atom with the largest share is C (58%), which is nearest to O at 1.47 Å and Hf at 2.15 Å.", "r²SCAN": 877.0, "RPBE": 861.0}, {"member": "C_O–Sr_Hf(-2)", "note": "In r²SCAN it lies 12% above the host's phonon bands. The light atom with the largest share is C (86%), which is nearest to O at 1.56 Å and Zr at 2.10 Å.", "r²SCAN": 880.0, "HSE06": 887.0, "PBEsol": 855.0, "RPBE": 866.0}, {"member": "C_O–Sr_Hf(0)", "note": "In r²SCAN it lies 20% above the host's phonon bands. The light atom with the largest share is C (80%), which is nearest to O at 1.50 Å and O at 1.50 Å. Its form may be metastable in r²SCAN.", "r²SCAN": 942.0, "HSE06": 977.0, "PBEsol": 941.0, "RPBE": 926.0}, {"member": "C_O–Y_Hf(+1)", "note": "In r²SCAN it lies 20% above the host's phonon bands. The light atom with the largest share is C (79%), which is nearest to O at 1.50 Å and O at 1.50 Å.", "r²SCAN": 943.0, "HSE06": 978.0, "PBEsol": 944.0, "RPBE": 929.0}, {"member": "C_O–Y_Hf(-1)", "note": "In r²SCAN it lies 8% above the host's phonon bands. The light atom with the largest share is C (82%), which is nearest to O at 1.58 Å and Zr at 2.11 Å.", "r²SCAN": 847.0, "HSE06": 852.0, "PBEsol": 824.0, "RPBE": 834.0}, {"member": "C_O–Y_Zr(+1)", "note": "In r²SCAN it lies 17% above the host's phonon bands. The light atom with the largest share is C (74%), which is nearest to O at 1.49 Å and O at 1.50 Å.", "r²SCAN": 915.0, "HSE06": 947.0, "PBEsol": 910.0, "RPBE": 900.0}, {"member": "C_O–Y_Zr(+2)", "note": "In r²SCAN it lies 34% above the host's phonon bands. The light atom with the largest share is C (60%), which is nearest to O at 1.39 Å and O at 1.39 Å.", "r²SCAN": 1053.0, "HSE06": 1102.0, "PBEsol": 1043.0, "RPBE": 1028.0}, {"member": "C_O–Y_Zr(-1)", "note": "In r²SCAN it lies 8% above the host's phonon bands. The light atom with the largest share is C (84%), which is nearest to O at 1.59 Å and Hf at 2.11 Å.", "r²SCAN": 850.0, "HSE06": 854.0, "PBEsol": 828.0, "RPBE": 837.0}, {"member": "C_O–La_Hf(+1)", "note": "In r²SCAN it lies 12% above the host's phonon bands. The light atom with the largest share is C (66%), which is nearest to O at 1.49 Å and O at 1.50 Å.", "r²SCAN": 882.0, "HSE06": 922.0, "PBEsol": 881.0, "RPBE": 860.0}, {"member": "C_O–La_Hf(-1)", "note": "In r²SCAN it lies 10% above the host's phonon bands. The light atom with the largest share is C (85%), which is nearest to O at 1.55 Å and Zr at 2.12 Å.", "r²SCAN": 862.0, "HSE06": 871.0, "PBEsol": 841.0, "RPBE": 851.0}, {"member": "C_O–La_Zr(+1)", "note": "In r²SCAN it lies 11% above the host's phonon bands. The light atom with the largest share is C (66%), which is nearest to O at 1.50 Å and O at 1.51 Å. Its form may be metastable in r²SCAN.", "r²SCAN": 871.0, "HSE06": 911.0, "PBEsol": 871.0, "RPBE": 852.0}, {"member": "C_O–La_Zr(-1)", "note": "In r²SCAN it lies 11% above the host's phonon bands. The light atom with the largest share is C (86%), which is nearest to O at 1.56 Å and Hf at 2.12 Å.", "r²SCAN": 866.0, "HSE06": 873.0, "PBEsol": 843.0, "RPBE": 853.0}, {"member": "C_O–La_Zr(0)", "note": "In r²SCAN it lies 19% above the host's phonon bands. The light atom with the largest share is C (61%), which is nearest to O at 1.44 Å and Hf at 2.17 Å.", "r²SCAN": 934.0, "HSE06": 985.0, "PBEsol": 957.0, "RPBE": 923.0}, {"member": "C_O–Ta_Hf(+3)", "note": "In r²SCAN it lies 23% above the host's phonon bands. The light atom with the largest share is C (81%), which is nearest to O at 1.49 Å and O at 1.51 Å.", "r²SCAN": 961.0, "HSE06": 999.0, "PBEsol": 956.0, "RPBE": 948.0}, {"member": "C_O–Ta_Hf(-1)", "note": "In r²SCAN it lies 18% above the host's phonon bands. The light atom with the largest share is C (85%), which is nearest to Ta at 1.95 Å and Zr at 2.15 Å.", "r²SCAN": 923.0, "HSE06": 935.0, "PBEsol": 893.0, "RPBE": 908.0}, {"member": "C_O–Ta_Hf(-3)", "note": "In r²SCAN it lies 9% above the host's phonon bands. The light atom with the largest share is C (84%), which is nearest to Ta at 1.98 Å and Zr at 2.14 Å.", "r²SCAN": 853.0, "HSE06": 866.0, "PBEsol": 832.0, "RPBE": 841.0}, {"member": "C_O–W_Hf(-1)", "note": "In r²SCAN it lies 31% above the host's phonon bands. The light atom with the largest share is C (93%), which is nearest to W at 1.80 Å and Zr at 2.14 Å.", "r²SCAN": 1031.0, "HSE06": 1062.0, "PBEsol": 1000.0, "RPBE": 1002.0}, {"member": "C_O–W_Hf(-2)", "note": "In r²SCAN it lies 19% above the host's phonon bands. The light atom with the largest share is C (90%), which is nearest to W at 1.87 Å and Zr at 2.19 Å.", "r²SCAN": 935.0, "HSE06": 953.0, "PBEsol": 911.0, "RPBE": 916.0}, {"member": "C_O–W_Hf(0)", "note": "In r²SCAN it lies 37% above the host's phonon bands. The light atom with the largest share is C (93%), which is nearest to W at 1.78 Å and Hf at 2.27 Å.", "r²SCAN": 1078.0, "HSE06": 1103.0, "PBEsol": 1045.0, "RPBE": 1058.0}], "agreement": {"margin": 10.0, "all methods": {"on_each_member's_sign": {"agree": 45, "disagree": 0}, "on_each_pair's_order": {"agree": 880, "disagree": 27, "too_close_to_tell": 82}}, "HSE06 against r²SCAN": {"on_each_member's_sign": {"agree": 44, "disagree": 0}, "on_each_pair's_order": {"agree": 868, "disagree": 12, "too_close_to_tell": 66}, "mean_difference": 34.5, "mean_absolute_difference_as_percent_of_the_mean_size": 3.3, "mean_absolute_difference_in_changes_between_members_as_percent_of_their_mean_size": 8.1}, "PBEsol against r²SCAN": {"on_each_member's_sign": {"agree": 44, "disagree": 0}, "on_each_pair's_order": {"agree": 854, "disagree": 23, "too_close_to_tell": 69}, "mean_difference": -9.07, "mean_absolute_difference_as_percent_of_the_mean_size": 1.9, "mean_absolute_difference_in_changes_between_members_as_percent_of_their_mean_size": 9.8}, "RPBE against r²SCAN": {"on_each_member's_sign": {"agree": 44, "disagree": 0}, "on_each_pair's_order": {"agree": 886, "disagree": 0, "too_close_to_tell": 60}, "mean_difference": -17.3, "mean_absolute_difference_as_percent_of_the_mean_size": 1.7, "mean_absolute_difference_in_changes_between_members_as_percent_of_their_mean_size": 4.5}}}]}